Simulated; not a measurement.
{"series": "Core-level shifts of the host's atoms around a guest on a site of Ga next to Cu on a site of Ga in zinc-blende GaAs", "what_changes": "the guest and the charge, and with them at times the shape or the kind of site", "about": "These values are gathered from the members' own records, and the series may have further members that aren't given here. A pair of members is compared in the methods that have both. The methods disagree on it if two put it in opposite orders, each by more than any stated margin, and it's otherwise too close to tell if one is within that margin. Signs are counted likewise. A percentage is null where the mean size is within the margin. Agreement between methods doesn't show that they're right.", "quantities": [{"quantity": "the As 3d shift of any As that is bonded to H, or else of the defect's own As, or else of the one whose bonds it changes most, or if our count of bonds finds none, of the one within 5.5 Å that has the largest initial-state shift, against its own site in the perfect crystal (or, if it's on none, the mean of the sites), in eV", "methods_and_checks": ["Each is a ΔSCF shift in VASP, with a whole core hole, on r²SCAN's structure in a cell of 216 sites, and is positive for a higher binding energy. A small v is a vacancy. This method missed its lab check: r²SCAN's shifts of hosts' atoms were a mean 56% off those measured for the same bonds at surfaces, at interfaces and in films, mostly too large at charged defects and too small at neutral ones, and its shifts of guests were 89% off. That of Si–H in silicon had the wrong sign, and no metal's line was checked. This PAW file for As freezes the shallow 3d shell that holds the hole, which can put its shifts off, above all beside O or F. With one k-point, atoms that should be alike beside a deep defect in silicon can differ in their places and shifts, and the most shifted of them is the one given. This host's narrow gap probably gives it the same error."], "members": [{"member": "B_Ga–Cu_Ga(-2)", "note": "The As is on or near a site of its own, 2.1 Å from the nearest part of the defect, and has 1 B at 2.14 Å, 1 Cu at 2.38 Å and 2 Ga at 2.45 to 2.46 Å.", "r²SCAN": -0.7, "HSE06": -0.74, "PBEsol": -0.64}, {"member": "B_Ga–Cu_Ga(0)", "note": "The As is on or near a site of its own, 2.1 Å from the nearest part of the defect, and has 1 B at 2.13 Å, 1 Cu at 2.40 Å and 2 Ga at 2.48 to 2.52 Å. In the search for starts, another spin was too close to this closed shell to tell which is lower. In r²SCAN a triplet of B_Ga–Cu_Ga(0) lies 0.09 eV above the closed shell, at its structure, so the closed shell may not be the ground state. With the hole the lowest empty level lies only 0.10 eV in r²SCAN, 0.18 eV in HSE06 and 0.08 eV in PBEsol above the highest filled one, at this k-point, and the far atoms feel only part of the charge that they do of a hole in the perfect crystal (65% in r²SCAN, 52% in HSE06 and 57% in PBEsol). So some charge may have fallen towards that hole, or another final state may lie close by, and this shift is less sure.", "r²SCAN": -0.22, "HSE06": -0.22, "PBEsol": -0.22}], "agreement": {"margin": 0.1, "all methods": {"on_each_member's_sign": {"agree": 2, "disagree": 0}, "on_each_pair's_order": {"agree": 1, "disagree": 0}}, "HSE06 against r²SCAN": {"on_each_member's_sign": {"agree": 2, "disagree": 0}, "on_each_pair's_order": {"agree": 1, "disagree": 0}, "mean_difference": -0.02, "mean_absolute_difference_as_percent_of_the_mean_size": 4.3, "mean_absolute_difference_in_changes_between_members_as_percent_of_their_mean_size": 8.3}, "PBEsol against r²SCAN": {"on_each_member's_sign": {"agree": 2, "disagree": 0}, "on_each_pair's_order": {"agree": 1, "disagree": 0}, "mean_difference": 0.03, "mean_absolute_difference_as_percent_of_the_mean_size": 6.5, "mean_absolute_difference_in_changes_between_members_as_percent_of_their_mean_size": 12.5}}}]}